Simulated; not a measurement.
{"property": "how strain changes a point defect's energies", "host": "β-Si3N4", "formula": "Si3N4", "defect": "an interstitial Ir", "symbol": "Ir_i", "method": "Plane-wave PAW DFT, in a supercell of 168 sites with one k-point away from Γ, Gaussian smearing of 0.01 eV and no symmetry, at 0 K and without vibrations, dispersion or spin–orbit coupling. Each charge starts from its own lowest site, structure and spin, which a search of many sites, rebonded shapes and random moves had found in r²SCAN and HSE06, without strain. HSE06 relaxed the atoms to 0.005 eV/Å without strain, and to 0.01 at each strain of the series. DD-r²SCAN and r²SCAN each moved the atoms again, without strain. Each method has its own lattice and elastic constants, and its cutoff's middle is 510 eV in HSE06, 570 eV in DD-r²SCAN and 570 eV in r²SCAN. DD-r²SCAN is a dielectric-dependent global hybrid on r²SCAN, whose 24.8% of exact exchange is the inverse of r²SCAN's optical permittivity. Each relaxed cell was searched for lower electronic states, with an open shell's net spin held. A strained one starts from the unstrained structure and magnetic order, so another form may come lower under strain. Dipoles come from the stress less the perfect supercell's, averaged over the defect's own symmetry. Charged formation energies have Kumagai and Oba's correction, with r²SCAN's static permittivity and its slope in the strain. Their dipoles take the band edge's own slope, in place of the program's estimated offset.", "known_error": "Against measurements, and as a share of their mean size, HSE06 missed the volumes of 12 dopants in Si, Ge, GaAs and diamond by 20% on average, the pressure shifts of 16 levels in Si, Ge, GaAs and InP by 19%, and the traceless dipoles of 6 defects in Si and diamond by 26%, with every clear sign right. Most of those levels' shifts are largely the band's own. No other host was checked, and so no oxide or nitride.", "definitions": "Strain and stress are positive in tension. The conventional cell's a lies along x and its b in the plane of x and y, and tensors are listed as xx, yy, zz, yz, xz and xy. The elastic dipole is minus the formation energy's slope in the strain, with the atoms' chemical potentials fixed. The relaxation volume is that energy's slope in the pressure, where 1 Å³ is 6.24 meV/GPa. It's the crystal's change of volume at a fixed number of sites. An atom's listed neighbours are only its nearest, and may leave out bonds that are over about a tenth longer. A charged defect's values depend on where its electrons go, and have the Fermi level tied to the valence band's top unless they name the conduction band. Where a strain splits either edge, dipoles and slopes take its mean, while the series takes the highest valence state and the lowest conduction one. Under biaxial strain the crystal is a film on the named plane with a free face, and under uniaxial stress a bar along the named direction with free sides, both by linear elasticity. Slopes are for the printed orientation under each equivalent plane or direction. The series takes at each sign the one that lowers the energy most, as if the defect could turn. Each charge is oriented and turned by itself, so the difference of two charges' printed slopes needn't be a level's. The values hold only for the printed form and its copies under the host's symmetry. Any form on an unlike site or along an unlike bond wasn't strained, though it can lie close in energy and have slopes of the other sign.", "notes": ["By the search it can also take the charge -3, +2 and +3, at which it wasn't strained.", "All the methods share a supercell and k-point that needn't have the host's symmetry. Where an unpaired electron has nearly equal orbitals to choose from, that can pick one or turn the dipole."], "host_crystal": {"space_group": "P6_3/m", "a_b_c_Å": {"HSE06": [7.598, 7.598, 2.903], "DD-r²SCAN": [7.566, 7.566, 2.892], "r²SCAN": [7.605, 7.605, 2.906]}, "volume_per_atom_Å3": {"HSE06": 10.36, "DD-r²SCAN": 10.24, "r²SCAN": 10.4}, "bulk_modulus_GPa": {"HSE06": 257, "DD-r²SCAN": 269, "r²SCAN": 254}, "elastic_constants_in_HSE06_GPa": {"C11": 439, "C12": 199, "C13": 116, "C33": 571, "C44": 109, "C66": 120}, "band_gap_eV": {"HSE06": 5.78, "DD-r²SCAN": 7.01, "r²SCAN": 4.99}, "gap_under_pressure_meV_per_GPa": {"HSE06": 13.8, "DD-r²SCAN": 14.1, "r²SCAN": 14.4}, "dipole_to_add_per_unit_charge_for_the_conduction_band_in_HSE06_eV": [-4.3, -4.3, 21.1, 0.0, 0.0, 0.0]}, "states": [{"charge": 1, "net_spin_μB": 2, "structure_in_HSE06": {"point_group_within_0.04_Å": "-3", "in_words": "One Ir lies between the sites, with 6 N at 2.46 Å and 6 Si at 2.81 Å. The largest moments, in μB, are 1.52 on Ir.", "nearest_atoms_Å": ["Ir 0.00 0.00 0.00", "N -1.34 -1.92 0.73", "N 0.99 -2.12 -0.73", "N -2.34 0.20 -0.73", "N 2.34 -0.20 0.73", "N 1.34 1.92 -0.73", "N -0.99 2.12 0.73", "Si -2.22 -1.55 -0.75", "Si -2.45 1.15 0.75", "Si 2.45 -1.15 -0.75", "Si -0.23 2.70 -0.75", "Si 2.22 1.55 0.75", "Si 0.23 -2.70 0.75"]}, "Bader_charges_and_volumes_in_HSE06": "Ir +0.38 e and 19.5 Å³; the perfect host's N -2.39 e and 15.7 Å³; the perfect host's Si +3.19 e and 3.2 Å³", "elastic_dipole_eV": {"HSE06": [4.6, 4.6, 6.3, 0.0, 0.0, 0.0], "DD-r²SCAN": [5.6, 5.6, 5.8, 0.0, 0.0, 0.0], "r²SCAN": [5.0, 5.0, 6.6, 0.0, 0.0, 0.0]}, "relaxation_volume_Å3": {"HSE06": 3.2, "DD-r²SCAN": 3.4, "r²SCAN": 3.5}, "relaxation_volume_with_the_Fermi_level_at_the_conduction_band_Å3": {"HSE06": 5.4, "DD-r²SCAN": 5.6, "r²SCAN": 5.8}, "slopes_of_the_formation_energy": {"meV_per_%_of_biaxial_strain": {"(0 0 1)": {"HSE06": -67, "DD-r²SCAN": -89, "r²SCAN": -74}}, "meV_per_%_of_strain_under_uniaxial_stress": {"[1 0 0], [1 1 0], [0 1 0]": {"HSE06": -19, "DD-r²SCAN": -26, "r²SCAN": -21}}}}, {"charge": 0, "net_spin_μB": 1, "structure_in_HSE06": {"point_group_within_0.04_Å": "1", "in_words": "One Ir lies between the sites, with 2 N at 2.23 to 2.25 Å, 1 Si at 2.34 Å, 1 N at 2.43 Å and 1 Si at 2.69 Å. The largest moments, in μB, are 0.77 on Ir and 0.11 on N.", "nearest_atoms_Å": ["Ir 0.00 0.00 0.00", "N -2.21 -0.15 -0.28", "N 1.55 1.60 -0.28", "Si -0.11 2.31 -0.33", "N -0.91 1.90 1.21", "Si -2.27 0.80 1.21"]}, "Bader_charges_and_volumes_in_HSE06": "Ir -0.21 e and 21.3 Å³", "elastic_dipole_eV": {"HSE06": [6.1, 5.0, 10.3, -1.3, 0.2, 0.8], "DD-r²SCAN": [7.3, 5.6, 10.0, -1.3, 0.2, 0.7], "r²SCAN": [6.7, 6.0, 10.7, -1.4, 0.2, 0.7]}, "relaxation_volume_Å3": {"HSE06": 4.4, "DD-r²SCAN": 4.5, "r²SCAN": 4.8}, "slopes_of_the_formation_energy": {"meV_per_%_of_biaxial_strain": {"(0 0 1)": {"HSE06": -70, "DD-r²SCAN": -88, "r²SCAN": -84}}, "meV_per_%_of_strain_under_uniaxial_stress": {"[1 0 0]": {"HSE06": -28, "DD-r²SCAN": -38, "r²SCAN": -29}, "[1 1 0]": {"HSE06": -25, "DD-r²SCAN": -28, "r²SCAN": -31}, "[0 1 0]": {"HSE06": -7, "DD-r²SCAN": -10, "r²SCAN": -12}}}}, {"charge": -1, "net_spin_μB": 0, "structure_in_HSE06": {"point_group_within_0.1_Å": "m", "in_words": "One Ir lies between the sites, with 2 N at 2.13 to 2.25 Å, 1 Si at 2.28 Å, 2 Si at 2.46 to 2.47 Å and 1 Si at 2.72 Å. The host's other largest moves are N by 0.43 Å and N by 0.42 Å.", "nearest_atoms_Å": ["Ir 0.00 0.00 0.00", "N -2.11 -0.31 0.00", "N 1.71 1.46 0.00", "Si 0.04 2.28 0.00", "Si -1.85 0.76 -1.44", "Si -1.85 0.76 1.44", "Si -1.83 -2.02 0.00", "N -0.77 2.15 1.58", "N -0.77 2.15 -1.58"]}, "Bader_charges_and_volumes_in_HSE06": "Ir -0.84 e and 22.8 Å³", "elastic_dipole_eV": {"HSE06": [-4.2, 13.7, 13.2, 0.0, 0.0, 6.7], "DD-r²SCAN": [-3.6, 14.4, 13.4, 0.0, 0.0, 6.8], "r²SCAN": [-3.4, 15.1, 13.6, 0.0, 0.0, 7.1]}, "relaxation_volume_Å3": {"HSE06": 4.6, "DD-r²SCAN": 4.7, "r²SCAN": 5.2}, "relaxation_volume_with_the_Fermi_level_at_the_conduction_band_Å3": {"HSE06": 2.4, "DD-r²SCAN": 2.4, "r²SCAN": 2.9}, "slopes_of_the_formation_energy": {"meV_per_%_of_biaxial_strain": {"(0 0 1)": {"HSE06": -40, "DD-r²SCAN": -54, "r²SCAN": -63}}, "meV_per_%_of_strain_under_uniaxial_stress": {"[1 0 0]": {"HSE06": 116, "DD-r²SCAN": 113, "r²SCAN": 113}, "[1 1 0]": {"HSE06": -158, "DD-r²SCAN": -164, "r²SCAN": -171}, "[0 1 0]": {"HSE06": 7, "DD-r²SCAN": 5, "r²SCAN": 3}}}}], "levels": [{"transition": "(+1/0)", "above_the_valence_band_eV": {"HSE06": 3.13, "DD-r²SCAN": 3.85, "r²SCAN": 2.46}, "growth_of_its_distance_from_the_valence_band_meV_per_GPa": {"HSE06": 7, "DD-r²SCAN": 7, "r²SCAN": 9}, "growth_of_its_distance_from_the_conduction_band_meV_per_GPa": {"HSE06": 6, "DD-r²SCAN": 7, "r²SCAN": 6}}, {"transition": "(0/-1)", "above_the_valence_band_eV": {"HSE06": 3.28, "DD-r²SCAN": 4.01, "r²SCAN": 2.55}, "growth_of_its_distance_from_the_valence_band_meV_per_GPa": {"HSE06": 1, "DD-r²SCAN": 1, "r²SCAN": 2}, "growth_of_its_distance_from_the_conduction_band_meV_per_GPa": {"HSE06": 13, "DD-r²SCAN": 13, "r²SCAN": 12}}], "agreement_of_the_methods": "Each of the defect's volumes and slopes has 3 methods. Of the 17 that aren't close to zero, they agree on every sign, and their range is a median 18% of the largest size. They agree on the order of the charges' volumes.", "series_in_HSE06": {"hydrostatic_pressure": {"volume_change_%": [-1.5, 0.0, 1.5], "pressure_GPa": [3.96, 0.0, -3.74], "band_gap_eV": [5.837, 5.784, 5.731], "charge_+1": {"change_in_formation_energy_meV": [80, 0, -75], "the_same_at_the_conduction_band_meV": [133, 0, -128], "mean_distance_from_Ir_to_its_6_nearest_N_Å": [2.446, 2.456, 2.465]}, "charge_0": {"change_in_formation_energy_meV": [105, 0, -106], "mean_distance_from_Ir_to_its_3_nearest_N_Å": [2.307, 2.301, 2.296]}, "charge_-1": {"change_in_formation_energy_meV": [108, 0, -112], "mean_distance_from_Ir_to_its_2_nearest_N_Å": [2.187, 2.19, 2.192]}, "(+1/0)_above_the_valence_band_eV": [3.156, 3.13, 3.099], "(0/-1)_above_the_valence_band_eV": [3.284, 3.282, 3.275]}, "biaxial_strain_on_(0 0 1)": {"strain_%": [-2.0, -1.0, 0.0, 1.0, 2.0], "stress_GPa": [-12.24, -6.02, 0.0, 5.8, 11.34], "volume_change_per_unit_strain": 1.59, "band_gap_eV": [5.433, 5.61, 5.784, 5.918, 5.763], "rise_of_the_valence_top_beyond_its_mean_slope_meV": [2, 1, 0, 1, 4], "charge_+1": {"change_in_formation_energy_meV": [164, 75, 0, -60, -107], "the_same_at_the_conduction_band_meV": [-187, -99, 0, 74, -127], "mean_distance_from_Ir_to_its_6_nearest_N_Å": [2.42, 2.438, 2.456, 2.474, 2.493]}, "charge_0": {"change_in_formation_energy_meV": [141, 70, 0, -69, -137], "mean_distance_from_Ir_to_its_3_nearest_N_Å": [2.319, 2.309, 2.301, 2.296, 2.293]}, "charge_-1": {"change_in_formation_energy_meV": [57, 34, 0, -45, -101], "mean_distance_from_Ir_to_its_2_nearest_N_Å": [2.182, 2.184, 2.19, 2.196, 2.203]}, "(+1/0)_above_the_valence_band_eV": [3.106, 3.125, 3.13, 3.121, 3.099], "(0/-1)_above_the_valence_band_eV": [3.198, 3.246, 3.282, 3.306, 3.318]}, "uniaxial_stress_along_[1 0 0]_unless_another_is_named": {"strain_%": [-1.0, 0.0, 1.0], "stress_GPa": [-3.38, 0.0, 3.43], "volume_change_per_unit_strain": 0.46, "band_gap_eV": [5.732, 5.784, 5.831], "charge_+1": {"change_in_formation_energy_meV": [22, 0, -17], "the_same_at_the_conduction_band_meV": [-29, 0, 30], "mean_distance_from_Ir_to_its_6_nearest_N_Å": [2.451, 2.456, 2.461]}, "charge_0": {"direction": ["[0 1 0]", null, "[1 0 0]"], "change_in_formation_energy_meV": [3, 0, -29], "mean_distance_from_Ir_to_its_3_nearest_N_Å": [2.317, 2.301, 2.315]}, "charge_-1": {"direction": ["[1 0 0]", null, "[1 1 0]"], "change_in_formation_energy_meV": [-124, 0, -167], "mean_distance_from_Ir_to_its_2_nearest_N_Å": [2.179, 2.19, 2.195]}, "(+1/0)_above_the_valence_band_eV": [3.11, 3.13, 3.118], "(0/-1)_above_the_valence_band_eV": [3.155, 3.282, 3.143]}}, "run_times": ["HSE06 relaxation and search for lower states of the perfect supercell, in the DFT code (168 atoms): 25 s on one H200.", "HSE06 relaxation and search for lower states, in the DFT code, 3 runs (169 atoms): 1,006 to 1,711 s each on 8 vCPUs (Intel Xeon).", "HSE06 relaxations and searches for lower states under strain of the perfect supercell, in the DFT code, 4 runs (168 atoms): 36 to 72 s each on one H200.", "HSE06 relaxations and searches for lower states under strain, in the DFT code, 3 runs (169 atoms): 7,495 to 12,338 s each on 8 vCPUs (Intel Xeon).", "HSE06 relaxations and searches for lower states under strain of the perfect supercell, in the DFT code (168 atoms): 38 s on one H100.", "DD-r²SCAN relaxation and search for lower states of the perfect supercell, in the DFT code (168 atoms): 33 s on one H100.", "DD-r²SCAN relaxation and search for lower states, in the DFT code, 3 runs (169 atoms): 38 to 57 s each on one H100.", "r²SCAN relaxation and search for lower states of the perfect supercell, in the DFT code (168 atoms): 95 s on 8 vCPUs (AMD EPYC).", "r²SCAN relaxation and search for lower states, in the DFT code, 3 runs (169 atoms): 228 to 869 s each on 8 vCPUs (Intel Xeon)."]}